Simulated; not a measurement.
{"formula": "Y6PtSe4", "space_group": "Cmcm", "property": "Bader charges", "method": {"name": "r²SCAN, with Bader's analysis of the density", "program": "our DFT code", "known_error": "In our tests on over 100 crystals, our DFT code's and VASP's mean charges of an element differed by 0.01 e in the median, and by about 0.3 e at most, in perchlorates, where our DFT code's match a calculation with all the electrons."}, "notes": ["Sites are numbered by element in the order of the structure's list, and are given only where an element's atoms differ by 0.05 e or more.", "A Bader charge is not an oxidation state: in a salt it's usually smaller, and in an alloy it also counts how the atoms share the space.", "Our own script averages the atoms' charges, and gives any maximum of the density on a bond between two like atoms of a non-metal or metalloid to those atoms.", "Electrons between the atoms, as in an electride, count as an atom's unless the density has a maximum there.", "The values leave out spin–orbit coupling."], "values": {"mean_charges_e": {"Y": 1.59, "Pt": -3.04, "Se": -1.63}, "charges_of_unlike_sites_e": {"Y1": 1.73, "Y2": 1.56, "Y3": 1.67, "Y4": 1.46, "Se1": -1.66, "Se2": -1.6}, "mean_basin_volumes_Å3": {"Y": 17.8, "Pt": 42.4, "Se": 31.3}}, "structure": {"cell": {"a": 3.959, "b": 13.34, "c": 20.759}, "sites": [["Y", "4a", 0, 0, 0], ["Y", "4c", 0, 0.1758, 0.25], ["Y", "8f", 0, 0.2719, 0.595], ["Y", "8f", 0, 0.4363, 0.1694], ["Pt", "4c", 0, 0.8315, 0.25], ["Se", "8f", 0, 0.082, 0.1249], ["Se", "8f", 0, 0.3575, 0.0379]], "relaxed_in": "r²SCAN", "starting_structure": "a guess, made by putting other elements into another crystal's structure, and relaxing or resizing it with learned potentials"}, "ground_state": {"method": "r²SCAN", "program": "our DFT code", "energy_above_hull_meV_per_atom": 18, "magnetic_order": "none"}, "run_times": {"this_property": ["Our DFT code, r²SCAN single point with Bader charges (22 atoms, 216 k-points): 34 s on 16 vCPUs (Intel Xeon)."]}}